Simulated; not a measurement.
{"formula": "La5AgSn3", "space_group": "P6_3/mcm", "property": "plasma frequency and Fermi velocity", "method": {"name": "r²SCAN", "program": "The DFT code and BoltzTraP2 26.3.1", "known_error": "In our tests on 28 metals, its plasma frequencies missed the measured ones by 13% in the median and were mostly too high, most of all in the magnets Fe and FeSn, at 1.7 and 2.6 times the measured."}, "notes": ["BoltzTraP2 interpolated the bands from 1425 irreducible k-points. The sums over the Fermi surface are at 300 K, without spin–orbit coupling. The plasma frequency is Drude's, unscreened. All electrons are taken to have one mean free path λ, which isn't calculated. Correlations that make electrons heavier are left out.", "These are the figures of the magnetic order that is given, and can change much with that order.", "The remaining notes are on the crystal's structure and ground state.", "r²SCAN can give a metal moments that are too large, or that the real one lacks, and can choose the wrong order."], "values": {"plasma_frequency_eV": 1.8, "rms_fermi_velocity_1e5_m_per_s": 2.8, "resistivity_times_mean_free_path_1e-16_ohm_m2": 45.8, "lowest_plasma_frequency_eV": 1.2, "highest_plasma_frequency_eV": 2.61, "resistivity_times_mean_free_path_along_best_axis_1e-16_ohm_m2": 22.2, "resistivity_times_mean_free_path_along_worst_axis_1e-16_ohm_m2": 98.3, "spin_polarisation_of_current_percent": 80}, "structure": {"cell": {"a": 9.776, "c": 6.929}, "sites": [["La", "4d", "1/3", "2/3", 0], ["La", "6g", 0.2758, 0, 0.25], ["Ag", "2b", 0, 0, 0], ["Sn", "6g", 0.623, 0, 0.25]], "relaxed_in": "r²SCAN", "starting_structure": "a guess, made by putting other elements into another crystal's structure, and relaxing or resizing it with learned potentials"}, "ground_state": {"method": "r²SCAN", "program": "dft", "energy_above_hull_meV_per_atom": 17, "magnetic_order": "ferromagnetic"}, "notes_on_the_results": {"notes": ["The plasma frequency is 1.20 eV in the ab plane and 2.61 along c, with a root mean square of 1.80.", "The resistivity times λ is 98.3 × 10⁻¹⁶ Ω m² in the ab plane and 22.2 along c, with a harmonic mean of 45.8.", "The mean plasma frequency is 1.71 eV for the majority spin and 0.57 eV for the minority spin, which add in squares. In these sums the two spins have 0.46 and 0.04 states per eV and atom, with root-mean-square velocities of 2.78 and 3.02 × 10⁵ m/s. With one relaxation time, the current's spin polarisation is 80%, in favour of the majority spin."]}, "run_times": {"this_property": ["r²SCAN single point with band energies, 13 runs (18 atoms, 252 k-points, spin-polarised): from 51 s (bands at 20 k-points) to 3.7 min (bands at 560 k-points) on 16 vCPUs (AMD EPYC), summing to 33 min.", "BoltzTraP2, band interpolation and Boltzmann transport, 6 runs (18 atoms): from 3 s (22 bands, 20 irreducible k-points) to 32 s (23 bands, 1,425 irreducible k-points) on 4 vCPUs (AMD EPYC), summing to 58 s.", "Together these used 8.8 vCPU-hours."]}}